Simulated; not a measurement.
{"property": "how strain changes a point defect's energies", "host": "α-quartz", "formula": "SiO2", "defect": "As on a site of Si paired with C on a site of Si", "symbol": "As_Si–C_Si", "method": "Plane-wave PAW DFT, in a supercell of 144 sites with one k-point away from Γ, Gaussian smearing of 0.01 eV and no symmetry, at 0 K and without vibrations, dispersion or spin–orbit coupling. Each charge starts from its own lowest site, structure and spin, which a search of many sites, rebonded shapes and random moves had found in r²SCAN and HSE06, without strain and with an older build. HSE06 relaxed the atoms to 0.005 eV/Å without strain, and to 0.01 at each strain of the series. DD-r²SCAN and r²SCAN each moved the atoms again, without strain. Each method has its own lattice and elastic constants, and its cutoff's middle is 510 eV in HSE06, 570 eV in DD-r²SCAN and 570 eV in r²SCAN. DD-r²SCAN is a dielectric-dependent global hybrid on r²SCAN, whose 41.7% of exact exchange is the inverse of r²SCAN's optical permittivity. G₀W₀ gives only the slope of the host's gap, on r²SCAN's orbitals and lattice and among 4×4×2 k-points, and warned that its gap or screening isn't converged. Each relaxed cell was searched for lower electronic states. A strained one starts from the unstrained structure and magnetic order, so another form may come lower under strain. Dipoles come from the stress less the perfect supercell's, averaged over the defect's own symmetry. Charged formation energies have Kumagai and Oba's correction, with r²SCAN's static permittivity and its slope in the strain. Their dipoles take the band edge's own slope, in place of the program's estimated offset.", "known_error": "Against measurements, and as a share of their mean size, HSE06 missed the volumes of 12 dopants in Si, Ge, GaAs and diamond by 20% on average, the pressure shifts of 16 levels in Si, Ge, GaAs and InP by 19%, and the traceless dipoles of 6 defects in Si and diamond by 26%, with every clear sign right. Most of those levels' shifts are largely the band's own. No other host was checked, and so no oxide or nitride.", "definitions": "Strain and stress are positive in tension. The conventional cell's a lies along x and its b in the plane of x and y, and tensors are listed as xx, yy, zz, yz, xz and xy. The elastic dipole is minus the formation energy's slope in the strain, with the atoms' chemical potentials fixed. The relaxation volume is that energy's slope in the pressure, where 1 Å³ is 6.24 meV/GPa. It's the crystal's change of volume at a fixed number of sites. An atom's listed neighbours are only its nearest, and may leave out bonds that are over about a tenth longer. A charged defect's values depend on where its electrons go, and have the Fermi level tied to the valence band's top unless they name the conduction band. Where a strain splits either edge, dipoles and slopes take its mean, while the series takes the highest valence state and the lowest conduction one. Under biaxial strain the crystal is a film on the named plane with a free face, and under uniaxial stress a bar along the named direction with free sides, both by linear elasticity. Slopes are for the printed orientation under each equivalent plane or direction. The series takes at each sign the one that lowers the energy most, as if the defect could turn. The values hold only for the printed form and its copies under the host's symmetry. Any form on an unlike site or along an unlike bond wasn't strained, though it can lie close in energy and have slopes of the other sign.", "notes": ["In this host relaxation volumes, and the slopes that follow from them, can depend on the supercell's size. In r²SCAN a larger supercell changed 5 of 14 tested states' relaxation volumes in this host by 12 to 26%.", "A charged state's volume from the pressure series' energies is rough in this host. A level that involves a strongly relaxed state can depend on the cell. ", "By the search it can also take the charge -1, at which it wasn't strained."], "host_crystal": {"space_group": "P3_221", "a_b_c_Å": {"HSE06": [4.982, 4.982, 5.467], "DD-r²SCAN": [4.904, 4.904, 5.392], "r²SCAN": [4.919, 4.919, 5.416]}, "volume_per_atom_Å3": {"HSE06": 13.06, "DD-r²SCAN": 12.48, "r²SCAN": 12.61}, "bulk_modulus_GPa": {"HSE06": 32, "DD-r²SCAN": 36, "r²SCAN": 38}, "elastic_constants_in_HSE06_GPa": {"C11": 87, "C12": -3, "C13": 7, "C14": 20, "C24": -20, "C33": 94, "C44": 55, "C56": 20, "C66": 45}, "band_gap_eV": {"HSE06": 7.7, "DD-r²SCAN": 10.63, "r²SCAN": 6.61}, "gap_under_pressure_meV_per_GPa": {"HSE06": 105.0, "DD-r²SCAN": 129.0, "r²SCAN": 93.1, "G₀W₀": 77.2}, "dipole_to_add_per_unit_charge_for_the_conduction_band_in_HSE06_eV": [3.5, 3.5, 3.0, 0.0, 0.0, 0.0]}, "states": [{"charge": 1, "net_spin_μB": 0, "structure_in_HSE06": {"point_group_within_0.1_Å": "1", "in_words": "One C has 3 O at 1.27 to 1.28 Å, and lies 0.70 Å from a site of Si, which in the perfect crystal has 4 neighbours at a mean 1.61 Å. One As has 4 O at 1.60 to 1.71 Å, and lies on a site of Si, which in the perfect crystal has 4 neighbours at a mean 1.61 Å. The host's other largest moves are O by 0.38 Å, O by 0.35 Å and O by 0.35 Å.", "nearest_atoms_Å": ["C 1.49 -0.25 1.15", "As -1.49 0.18 -1.15", "O 2.38 -0.35 0.24", "O 1.30 0.81 1.84", "O 0.84 -1.31 1.44", "O -0.02 0.53 -0.59", "O -2.29 1.53 -1.81", "O -2.58 -0.40 0.03", "O -1.54 -1.03 -2.34", "O -1.17 -2.98 1.58"]}, "Bader_charges_and_volumes_in_HSE06": "C +2.51 e and 2.4 Å³; As +2.98 e and 7.6 Å³; the perfect host's O -1.68 e and 18.2 Å³; the perfect host's Si +3.35 e and 2.7 Å³", "elastic_dipole_eV": {"HSE06": [-2.8, -7.7, -3.9, 0.0, 4.1, -1.5], "DD-r²SCAN": [-3.9, -7.1, -3.7, 0.1, 4.3, -1.3], "r²SCAN": [-3.7, -6.3, -3.0, -0.1, 4.1, -1.1]}, "relaxation_volume_Å3": {"HSE06": -24.2, "DD-r²SCAN": -22.3, "r²SCAN": -18.6}, "relaxation_volume_with_the_Fermi_level_at_the_conduction_band_Å3": {"HSE06": -7.4, "DD-r²SCAN": -1.6, "r²SCAN": -3.7}, "slopes_of_the_formation_energy": {"meV_per_%_of_biaxial_strain": {"(0 0 1)": {"HSE06": 99, "DD-r²SCAN": 105, "r²SCAN": 93}}, "meV_per_%_of_strain_under_uniaxial_stress": {"[1 0 0]": {"HSE06": 22, "DD-r²SCAN": 27, "r²SCAN": 23}, "[1 1 0]": {"HSE06": 86, "DD-r²SCAN": 82, "r²SCAN": 71}, "[0 1 0]": {"HSE06": 33, "DD-r²SCAN": 25, "r²SCAN": 23}}}}], "agreement_of_the_methods": "Each of the defect's volumes and slopes has 3 methods. Of the 6 that aren't close to zero, they agree on every sign, and their range is a median 21% of the largest size.", "series_in_HSE06": {"hydrostatic_pressure": {"volume_change_%": [-1.5, 0.0, 1.5], "pressure_GPa": [0.52, 0.0, -0.45], "band_gap_eV": [7.754, 7.702, 7.649], "charge_+1": {"change_in_formation_energy_meV": [-70, 0, 76], "the_same_at_the_conduction_band_meV": [-18, 0, 23], "mean_distance_from_C_to_its_3_nearest_O_Å": [1.276, 1.276, 1.276], "mean_distance_from_As_to_its_4_nearest_O_Å": [1.676, 1.676, 1.676]}}, "biaxial_strain_on_(0 0 1)": {"strain_%": [-2.0, -1.0, 0.0, 1.0, 2.0], "stress_GPa": [-1.82, -0.88, 0.0, 0.78, 1.53], "volume_change_per_unit_strain": 1.85, "band_gap_eV": [7.834, 7.768, 7.702, 7.633, 7.55], "rise_of_the_valence_top_beyond_its_mean_slope_meV": [-1, -1, 0, 4, 21], "charge_+1": {"change_in_formation_energy_meV": [-198, -98, 0, 100, 211], "the_same_at_the_conduction_band_meV": [-66, -32, 0, 31, 59], "mean_distance_from_C_to_its_3_nearest_O_Å": [1.275, 1.276, 1.276, 1.276, 1.276], "mean_distance_from_As_to_its_4_nearest_O_Å": [1.676, 1.676, 1.676, 1.676, 1.675]}}, "uniaxial_stress_along_[1 0 0]_unless_another_is_named": {"strain_%": [-1.0, 0.0, 1.0], "stress_GPa": [-0.8, 0.0, 0.8], "volume_change_per_unit_strain": 0.89, "band_gap_eV": [7.733, 7.702, 7.657], "rise_of_the_valence_top_beyond_its_mean_slope_meV": [0, 0, 13], "charge_+1": {"direction": ["[1 1 0]", null, "[1 0 0]"], "change_in_formation_energy_meV": [-84, 0, 29], "the_same_at_the_conduction_band_meV": [-53, 0, -16], "mean_distance_from_C_to_its_3_nearest_O_Å": [1.275, 1.276, 1.275], "mean_distance_from_As_to_its_4_nearest_O_Å": [1.676, 1.676, 1.676]}}}, "run_times": ["HSE06 relaxation and search for lower states of the perfect supercell, in the DFT code (144 atoms): 24 s on one H200.", "HSE06 relaxation and search for lower states, in the DFT code (144 atoms): 25 s on one H100.", "HSE06 relaxations and searches for lower states under strain of the perfect supercell, in the DFT code, 2 runs (144 atoms): 36 to 37 s each on one H100.", "HSE06 relaxations and searches for lower states under strain of the perfect supercell, in the DFT code, 2 runs (144 atoms): 39 to 68 s each on one H200.", "HSE06 relaxations and searches for lower states under strain, in the DFT code (144 atoms): 163 s on one H100.", "DD-r²SCAN relaxation and search for lower states of the perfect supercell, in the DFT code (144 atoms): 47 s on one H200.", "DD-r²SCAN relaxation and search for lower states, in the DFT code (144 atoms): 40 s on one H100.", "r²SCAN relaxation and search for lower states of the perfect supercell, in the DFT code (144 atoms): 97 s on 8 vCPUs (AMD EPYC).", "r²SCAN relaxation and search for lower states, in the DFT code (144 atoms): 161 s on 8 vCPUs (AMD EPYC 9755)."]}